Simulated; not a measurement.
{"formula": "Ba3P2O", "space_group": "Pbam", "property": "surface energy and band edges", "of": {"face": "(1 1 0)", "terminations": ["half a plane of Ba, with Ba at 0.26 Å and P at 0.67 Å beneath it as cut", "half a plane of Ba, with 2 Ba at 1.00 Å beneath it as cut"]}, "method": {"name": "r²SCAN+rVV10 on a slab", "program": "dft"}, "notes": ["The cut leaves half of one plane on each side, and a face that ends in a whole plane can have very different values.", "The cut breaks 16.3 Ba–P (3.26 to 3.56 Å) and 5.0 Ba–O (2.65 to 3.22 Å) bonds per nm², for the two new faces together.", "The slab's two sides differ, so its energy and stress are their means, and any pair of numbers is in the order of the terminations.", "The slab is bare and stoichiometric. A learned potential (PET-OMat) chose its cut."], "caution": "Some of these results are doubtful; see the notes after them.", "structure": {"cell": {"a": 11.266, "b": 11.322, "c": 5}, "sites": [["Ba", "4g", 0.016, 0.1792, 0], ["Ba", "4g", 0.179, 0.505, 0], ["Ba", "4h", 0.2308, 0.756, 0.5], ["P", "4h", 0.0157, 0.4023, 0.5], ["P", "4h", 0.0985, 1.0133, 0.5], ["O", "4g", 0.2461, 0.2287, 0]], "relaxed_in": "r²SCAN+rVV10", "starting_structure": "a guess, made by putting other elements into another crystal's structure, and relaxing or resizing it with learned potentials", "slab": {"atoms": 144, "thickness_A": 24.0, "surface_cell": {"a": 10.0, "b": 15.97, "gamma": 90.0}}}, "values": {"mean_surface_energy_J_per_m2": null, "ionisation_energy_eV": null, "electron_affinity_eV": null}, "ground_state": {"method": "r²SCAN+rVV10", "program": "dft", "energy_above_hull_meV_per_atom": 0, "magnetic_order": "none"}, "notes_on_the_results": {"notes": ["Those differ slightly, which adds to the error of any difference between the runs, and can by itself fail a check.", "As cut, the slab has an electric field inside, from a polar cut or from charge that passes between its sides, and it wasn't relaxed. Another termination of this face needn't have one. Such a field tilts a slab's levels, and makes its energy depend on its thickness. So its figures are unreliable, and none is given as a value.", "The remaining notes are on the crystal's structure and ground state.", "At its size, the gap in r²SCAN+rVV10 is typically 20 to 40% too narrow, by our tests, and can be under half the real one."], "on_the_method": {"known_error": "None applies, since it gives no value."}}, "run_times": {"this_property": ["The learned potential PET-OMat, first guess at the structure, which DFT may not use (24 atoms): 10 s on 4 vCPUs (AMD EPYC).", "The learned potential PET-OMat, screening and relaxations of candidate slabs, 3 runs (at most 128 atoms): from 56 s (1 face) to 6.2 min (13 faces) on 16 vCPUs (AMD EPYC), summing to 9.3 min.", "r²SCAN+rVV10 relaxation in a fixed cell, 6 runs (cell with vacuum): from 29 s (24 atoms, 10 k-points, 10 steps) to 2.5 min (48 atoms, 32 k-points, 7 steps) on 16 vCPUs (AMD EPYC), summing to 7.5 min.", "r²SCAN+rVV10 single point, 23 runs: from 8 s (24 atoms, 54 k-points) to 14 min (144 atoms, 24 k-points, cell with vacuum) on 16 vCPUs, summing to 44 min.", "r²SCAN+rVV10 single point (24 atoms, 8 k-points, cell with vacuum): 32 s on 4 vCPUs (AMD EPYC).", "r²SCAN+rVV10 single point with band energies, 4 runs: from 9 s (24 atoms, 32 k-points, bands at 1 k-point) to 2.5 min (72 atoms, 12 k-points, bands at 18 k-points, cell with vacuum) on 16 vCPUs, summing to 6.2 min.", "HSE06 single point (24 atoms, 45 k-points): 31 s on 32 vCPUs (AMD EPYC).", "HSE06 single point, 2 runs (8 k-points, cell with vacuum): 65 s (24 atoms) and 3.2 min (48 atoms) on 16 vCPUs (AMD EPYC).", "r²SCAN+rVV10 relaxation in a fixed cell (24 atoms, 32 k-points, cell with vacuum, 4 steps): 5.0 min on 16 vCPUs (AMD EPYC).", "r²SCAN+rVV10 single point (24 atoms, 55 k-points, cell with vacuum): 86 s on 16 vCPUs (AMD EPYC).", "r²SCAN+rVV10 single point (24 atoms, 8 k-points, cell with vacuum): 2.8 min on 4 vCPUs (Intel Xeon).", "HSE06 single point (24 atoms, 8 k-points, cell with vacuum): 20 min on 16 vCPUs (Intel Xeon).", "Together these used 27 vCPU-hours.", "These runs were for 5 cuts of its faces together."]}}